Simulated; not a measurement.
{"property": "local vibrational modes of a defect", "host": "bixbyite In₂O₃", "formula": "In2O3", "defect": "N on a site of O paired with Zn on a site of In", "symbol": "N_O–Zn_In", "charge": "+1", "space_group_of_the_host": "Ia-3", "series": ["Local modes of N on a site of O paired with another defect, in bixbyite In₂O₃", "Local modes of N_O–Zn_In in bixbyite In₂O₃, by charge", "Local modes of N_O–Zn_In(+1) across hosts"], "method": "Every value is calculated by DFT, and not measured, in the plane-wave PAW program VASP 6.6.1, and is in the meta-GGA r²SCAN unless it's under another method's name. The cell has 80 sites, on the lattice of r²SCAN in our DFT code, with one mean-value k-point, a cutoff of 500 eV and the PAW files In_d, N_GW_new, O_GW_new and Zn_GW. Its charge has a uniform background, and its forces no correction for that. Each run began with a rough one in PBEsol, from neutral atoms, whose mismatch in charge can set off a BRMIX warning there. The form and spin that it starts from were the lowest at this charge in HSE06, in a search of many sites, shapes and spins in our DFT code, on an earlier build, in which this charge is stable for some Fermi levels. That leaves out states whose carrier spreads into the host's bands. Such a search misses a lower form in about 4% of cases. r²SCAN relaxed that start, and moved the light atom (N#1) by ±0.02 Å along three axes. The other force constants began as the perfect supercell's in r²SCAN, with guessed springs for new bonds. Those that a local mode needs were then calculated, by further moves along it, until at least 95% of it lay along calculated moves. That analysis is by our own code. To compare methods, the screened hybrid HSE06 and the GGAs PBEsol and RPBE were each set to relax the defect in that cell, and to move it there along the highest of those modes, up to three (only the highest of a degenerate set), allowing for a small change in their shape. All keep that one lattice. Each method's own would change its values. There is no dispersion term, spin–orbit coupling, temperature or zero-point expansion of the lattice.", "lab_check": "For modes of heavier atoms, r²SCAN passed a check against 45 measured lines in semiconductors, with none in an oxide. It found no mode for one. Its harmonic values of the rest were 2.0% off on average and 9% at worst, and its changes between defects in one host were 8% off, with the right sign in 269 of the 270 that were over 3%. HSE06 was about 2% off, and PBEsol and RPBE 3 to 4% too low. Over both H and heavier atoms, 45 isotope shifts were 4.6% off. Most of the measured lines were read in abstracts, reviews and tables, and no mode in a gap of the host's bands was among them.", "known_error": "In 95 defects in oxides, nitrides and other crystals with wide gaps, a cell of about twice this size changed local modes by 0.5% on average and 2.6% at most, but for one that relaxed otherwise. A 2×2×2 k-mesh changed those of about 120 defects by 0.2% on average and 3% at most. Harder PAW files at 950 eV changed 115 defects' modes by 0.5% on average and 7% at most. Moving every atom changed three defects' by at most 0.2%. A mode near a band's edge can count as local in one cell and not in another, and one can be missed if it's weakly localised, above all in a gap, or if it lies mostly on a displaced neighbour. Under 1,000 cm⁻¹ HSE06's values, which come from its forces, are now and then rough. ", "definitions": "A local mode here lies outside the perfect crystal's phonon bands (over 1% above their top, or in a gap and 2.5% clear of them), and has at least 30% of its kinetic energy on the light atoms and their neighbours. The defect's other atoms may have modes of their own, which are given apart, and only where they were calculated and lie over 2% above the bands. The point group is that of the atoms within about 3 Å of the defect, to 0.05 Å. Modes that it makes degenerate are given as one, at their mean, since the cell's shape and its k-points can split them, and can lower the point group too. Wavenumbers are harmonic unless they're called anharmonic, and are for each element's commonest isotope. Whether a mode shows in infrared absorption or Raman scattering isn't calculated. A light atom's force constants and own wavenumbers are with every other atom held, along its three principal axes, and aren't lines of a spectrum. Its quartiles are those of the wavenumbers among which its kinetic energy along that axis is shared once all atoms move. Inside the host's bands these are rough, since they rest mostly on the perfect crystal's force constants, and are no sharp lines. A small v is a vacancy.", "notes": ["The perfect host's force constants were calculated with the PAW file In_d_GW in place of In_d."], "structure_in_r²SCAN": {"shape": "One Zn lies on a 6-fold site of In, with 5 O at 2.02 to 2.16 Å and 1 N at 2.25 Å. One N lies 0.76 Å from a 4-fold site of O, with 1 O at 1.39 Å, 1 Zn at 2.25 Å and 2 In at 2.30 to 2.33 Å. Those two atoms are 2.25 Å apart. Of the host's other atoms, these have drawn apart: In–O from 2.23 to 3.20 Å.", "point_group": "C1", "atoms_Å": {"N#1": "0.000 0.000 0.000", "O#2": "0.936 1.028 -0.045", "Zn#3": "0.519 0.568 -2.110", "In#4": "0.603 -1.953 1.061", "In#5": "-2.029 0.314 1.095"}, "largest_force_left_eV/Å": 0.005}, "electrons_in_r²SCAN": {"net_spin_μB": 1, "moments_in_the_atoms'_spheres_μB": {"N#1": 0.49, "O#2": 0.22}, "least_gap_within_one_spin_at_the_k_point_eV": 1.38, "energies_of_other_net_spins_above_it_unrelaxed_eV": {"3 μB": 1.72}}, "top_of_the_host's_phonon_bands_in_r²SCAN": "628 cm⁻¹, from the force constants of a perfect cell of 160 sites. Those lack the long-range field of the longest longitudinal optical waves, which may lie higher, or in a gap. Without that field a gap among the optical bands can also close, and a mode in it then isn't listed.", "local_modes": [{"r²SCAN_wavenumber_cm⁻¹": 994, "degeneracy": 1, "lies": "58% above the host's phonon bands", "motion": "It mainly stretches O#2–N#1.", "shares_of_its_kinetic_energy": {"N#1": 0.55, "O#2": 0.45}, "moves_for_a_longest_of_1": {"N#1": "-0.67 -0.73 0.10", "O#2": "0.57 0.62 0.02"}, "changes_of_bonds_with_those_moves": {"N#1–O#2": 1.84, "N#1–Zn#3": 0.45, "N#1–In#4": -0.5, "N#1–In#5": -0.54}, "direction_of_N#1's_move": "6° from a ⟨110⟩ direction", "isotopes_in_r²SCAN": [{"change": "¹⁵N in place of ¹⁴N at N#1", "wavenumber_cm⁻¹": 976, "shift_cm⁻¹": -18.3}, {"change": "¹⁸O in place of ¹⁶O at O#2", "wavenumber_cm⁻¹": 970, "shift_cm⁻¹": -24.9}], "by_method_cm⁻¹": {"r²SCAN": 994, "HSE06": 1099, "PBEsol": 1003, "RPBE": 971, "r²SCAN on a shifted 2×2×2 k-mesh": 996}, "methods'_range_as_%_of_their_mean": 12.6}], "light_atoms_in_r²SCAN": [{"atom": "N#1", "neighbours_Å": {"O#2": 1.391, "Zn#3": 2.246, "In#4": 2.303, "In#5": 2.326}, "principal_axes": [{"axis": "-0.67 -0.73 0.10", "force_constant_eV/Å²": 29.2, "own_wavenumber_cm⁻¹": 753, "quartiles_cm⁻¹": [210, 990, 990]}, {"axis": "-0.73 0.68 0.05", "force_constant_eV/Å²": 8.96, "own_wavenumber_cm⁻¹": 417, "quartiles_cm⁻¹": [340, 450, 470]}, {"axis": "0.11 0.04 0.99", "force_constant_eV/Å²": 6.14, "own_wavenumber_cm⁻¹": 345, "quartiles_cm⁻¹": [300, 310, 370]}]}], "bonds_by_method_Å": {"N#1–O#2": {"r²SCAN": 1.391, "HSE06": 1.364, "PBEsol": 1.379, "RPBE": 1.398, "r²SCAN on a shifted 2×2×2 k-mesh": 1.391}}, "host_crystal": {"primitive_cell_Å": ["5.0785 5.0785 5.0785", "5.0785 -5.0785 -5.0785", "-5.0785 5.0785 -5.0785"], "supercell_matrices": {"80 sites": [[1, 0, 1], [0, 1, 1], [-1, -1, 0]]}}, "run_times": ["r²SCAN relaxation, force constants and local modes, in VASP, in the small cell (80 atoms): 4,756 s on 16 vCPUs (AMD EPYC).", "HSE06 relaxation and displacements, in VASP, in the small cell (80 atoms): 5,448 s on 32 vCPUs (Intel Xeon).", "PBEsol relaxation and displacements, in VASP, in the small cell (80 atoms): 1,255 s on 16 vCPUs (AMD EPYC).", "RPBE relaxation and displacements, in VASP, in the small cell (80 atoms): 1,110 s on 16 vCPUs (AMD EPYC).", "r²SCAN relaxation and displacements, in VASP, in the small cell, on a 2×2×2 k-mesh (80 atoms): 1,277 s on 32 vCPUs (Intel Xeon).", "r²SCAN single point at another spin, in VASP, in the small cell (80 atoms): 321 s on 16 vCPUs (AMD EPYC)."]}